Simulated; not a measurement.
{"formula": "Nb10Si7", "space_group": "P-31m", "property": "orbital make-up of the electronic states", "method": {"name": "r²SCAN, with Löwdin's projections of the states", "program": "our DFT code", "known_error": "In our tests on 61 crystals, our DFT code and VASP agreed within 0.05 eV on a centre and 1 point on a share nine times in ten, but another choice of orbitals often changes a share by 10 to 60% of itself, and typically moves a centre by 0.1 eV, or by 0.3 for an early metal's d and 0.7 for a metal's p."}, "notes": ["Our DFT code projects the states on free atoms' orbitals, made orthogonal by Löwdin's method, and our own script averages over energy, so counts and shares are approximate.", "A shell's centre is the mean energy of the middle 80% of its filled states, over all its element's atoms, and its marks are the means around their 10% and 90% points. Its count includes its share of the bonds, so a formally empty shell has one too.", "Energies are from the Fermi level, and states are counted down to −17 eV. A shell may have gaps between its marks, so its centre is a mean and needn't be a level. Weight in a distant band can pull a mark far out, and the centre too.", "Densities of states are of both spins, and are converged to about 5%, except beside narrow peaks and in dips. Those at the Fermi level are averaged over about 0.1 eV, so beside a steep edge they take in its tail.", "The rest of the states lies in shells that aren't named, such as most elements' outer s, or in no orbital, as between the atoms. Most metals' empty p shells aren't projected on, so their neighbours' counts and shares take in part of that weight."], "values": {"filled_shells": {"Nb 4d": {"electrons_per_atom": 4.4, "centre_eV": -2.73, "lower_mark_eV": -6.3, "upper_mark_eV": -0.7}, "Si 3p": {"electrons_per_atom": 2.8, "centre_eV": -3.68, "lower_mark_eV": -6.0, "upper_mark_eV": -1.8}}, "states_at_the_fermi_level_per_eV_per_atom": 0.55, "mean_states_per_eV_per_atom_in_ranges_from_the_fermi_level": {"−1.5 to 0 eV": 0.43, "−0.3 to 0 eV": 0.41, "0 to 0.3 eV": 0.51, "0 to 1.5 eV": 0.68}, "shares_at_the_fermi_level_percent": {"Nb 4d": 85, "Si 3p": 9, "the rest": 6}, "states_at_the_fermi_level_per_eV_per_atom_of_its_element": {"Nb 4d": 0.8, "Si 3p": 0.11}}, "structure": {"cell": {"a": 7.682, "c": 5.315}, "sites": [["Nb", "2c", "1/3", "2/3", 0], ["Nb", "2d", "1/3", "2/3", 0.5], ["Nb", "6k", 0.2616, 0, 0.2664], ["Si", "1a", 0, 0, 0], ["Si", "6k", 0.3929, 0, 0.7518]], "relaxed_in": "r²SCAN", "starting_structure": "a guess, made by putting other elements into another crystal's structure, and relaxing or resizing it with learned potentials"}, "ground_state": {"method": "r²SCAN", "program": "our DFT code", "energy_above_hull_meV_per_atom": 47, "magnetic_order": "none"}, "notes_on_the_results": {"notes": ["Within 1.5 eV of the Fermi level the density of states, per eV and atom and averaged over about 0.1 eV, is highest (0.96) at +1.05 eV. Within 1.5 eV of the Fermi level it is lowest (0.36) at −0.25 eV."]}, "run_times": {"this_property": ["Our DFT code, r²SCAN single point with density of states (17 atoms, 252 k-points, 1,300-point k-mesh for the density of states): 32 s on 16 vCPUs (AMD EPYC)."]}}